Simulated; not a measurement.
{"property": "binding of a point defect to a dislocation", "host": "Nb", "host_structure": "bcc", "dislocation": "1/2⟨111⟩ edge dislocation", "burgers_vector": "1/2⟨111⟩, 2.83 Å long", "line": "⟨112⟩", "glide_plane": "{110}", "defect": "Pd in place of Nb", "series": ["Substitutes for Nb, and its vacancy, at the 1/2⟨111⟩ edge dislocation in Nb, by defect", "Pd in place of Nb at the dislocations of Nb, by dislocation", "Substitutional Pd at the 1/2⟨111⟩ edge dislocation in bcc elements, by host"], "definition": "The defect's energy in the perfect crystal less that at its best place found at the core, each over the same cell without it, so that a positive value means attraction. The defect is defined by the atoms added and removed, and may take any shape.", "cell": "A periodic cell of 414 atoms, 8.0 Å long along the line, has two straight dislocations of opposite sign. Each lies 20 Å from the nearest other, and the cell was strained to cancel its mean normal stresses across the line, which leaves shear stresses of up to 0.2 GPa. One dislocation takes the defect.", "method": "Plane-wave PAW DFT in our DFT code, at 0 K, with no vibrations or spin–orbit coupling. Every run has a cutoff of 330 eV (the middle of its fade, and below the program's default for many elements) and Gaussian smearing of 0.25 eV. PBEsol relaxed the structures, at its own lattice. The values in r²SCAN and RPBE are single points on those, scaled to each one's own volume. Each supercell's energy follows our DFT code's search for lower electronic states, magnetic ones included. The reference is a perfect supercell of 216 atoms with the same length along the line. Forces are under 0.02 eV/Å, with the atoms over 11 Å across the line from the defect held, on a 1×1×2 k-mesh that is shifted by a quarter step. Half-shifted meshes of 2×2×8 and 3×3×8 in the two cells, run from the same moments with no new search, change PBEsol's binding by +0.03 eV, which is added to each method's value. They also decide between places within 0.08 eV.", "search": "At the core the learned potential PET-MAD made 47 relaxations, from unlike sites and from random leaps. DFT relaxed 6 structures: the lowest of those and some sites picked for their strain or bonding. The perfect crystal was searched likewise, with 1 in DFT.", "known_errors": "This kind of calculation narrowly missed its check against measurements. r²SCAN gave 9 of 13 bindings within a factor of 1.5 (median error 18%), while H in Al, N in Fe, O in Ta and Ag in Al were 36 to 70% too weak. Differences between like cases had 13 of 16 signs right, but a median error of 53%, where 50% was allowed. That covers only the hosts Al, Fe, Ni, Cu, Ag, Ta and W. In a test with embedded-atom potentials, this cell bound a vacancy 8% more strongly in W and 2% more strongly in Fe than a cell over twice as wide. In 5 DFT repeats, a line at least half as long again changed the binding by 0.015 eV (3%) on average. In 11 random cases, a search twice as wide and from another seed changed none by over 0.03 eV (3%). On nine bindings in Al, Cu, Mo and W, eight of them in smaller cells, r²SCAN in VASP differed by 0.012 eV (2%) on average, and by at most 0.035 eV (9%). On 27 in Al, Nb and Ta it differed by 0.029 eV (4%) on average, and most for Fe, whose moments differed too: by 0.12 eV (14%) in Ta, and by 0.23 eV in Nb, where our DFT code found no binding. In 58 tests of r²SCAN, PBEsol and RPBE on small cells, these settings gave forces within 0.5% of those at 600 eV with the default cores.", "binding_energy_eV": {"PBEsol": 0.17, "r²SCAN": 0.17, "RPBE": 0.16}, "agreement": "All find attraction. They span 0.01 eV, or 6% of their mean size.", "by_place": {"about": "PBEsol's binding at each unlike place that it relaxed, on the relaxations' mesh, plus the finer meshes' change of the best place's binding. So the other rows can be 0.1 eV off.", "columns": ["x from the core's middle (Å)", "y", "the clean site's volume (% over the crystal's)", "nearest atoms", "binding (eV)"], "rows": [[-0.1, -0.8, -3.1, "12 Nb at 2.57–3.14 Å", 0.17], [0.8, -0.8, -3.5, "12 Nb at 2.57–3.16 Å", 0.15], [-1.0, -0.8, -3.5, "12 Nb at 2.57–3.17 Å", 0.14], [-1.9, -0.8, -3.3, "11 Nb at 2.57–3.10 Å", 0.07], [13.4, 0.0, 0.1, "14 Nb at 2.83–3.27 Å", -0.04, "between the dislocations"], [0.4, 1.9, 12.2, "12 Nb at 2.72–3.36 Å", -0.3]]}, "structures_in_PBEsol": {"about": "Of the main states. Atoms are given in Å from the guest, with z along the line, and at the core y normal to {110}. The crystal's nearest neighbours are 2.83 Å apart. A Löwdin charge depends on its basis, and suits only a comparison of the two places.", "clean_core": {"atoms_unlike_the_crystal's_by_common_neighbour_analysis_in_8.02_ang_of_line": {"other": 13}}, "at_the_core": {"ang_from_the_core's_middle": 0.8, "side": "the extra half-plane's (compressed)", "clean_site's_Voronoi_volume_percent_over_the_crystal's": -3.1, "nearest_atoms": "12 Nb at 2.57–3.14 Å", "ang_off_its_site": 0.17, "host_atoms_that_moved_over_0.3_bonds": 0, "Lowdin_charge_e": 0.33, "moment_added_to_the_cell_muB": 0.0, "atoms": ["Pd 0.00 0.00 0.00", "Nb 2.55 0.31 0.10", "Nb -2.55 0.33 -0.09", "Nb -0.90 -2.22 1.35", "Nb 0.89 -2.23 -1.34", "Nb 0.85 0.14 2.76", "Nb -0.84 0.15 -2.76", "Nb 0.52 2.57 1.34", "Nb -0.55 2.57 -1.33", "Nb 1.68 0.21 -2.50", "Nb -1.68 0.23 2.51", "Nb -1.82 -2.17 -1.32", "Nb 1.82 -2.18 1.33", "Nb 2.73 2.73 -1.28", "Nb -2.75 2.75 1.29"]}, "in_the_perfect_crystal": {"nearest_atoms": "14 Nb at 2.83–3.25 Å", "ang_off_its_site": 0.0, "host_atoms_that_moved_over_0.3_bonds": 0, "Lowdin_charge_e": 0.33, "moment_added_to_the_cell_muB": 0.0, "atoms": ["Pd 0.00 0.00 0.00", "Nb 0.95 -2.31 -1.34", "Nb -0.94 2.31 1.34", "Nb -2.84 0.00 0.00", "Nb 2.84 0.00 0.00", "Nb -0.95 -2.32 1.34", "Nb 0.95 2.32 -1.34", "Nb -0.94 0.00 -2.69", "Nb 0.95 0.00 2.69", "Nb -1.88 0.00 2.64", "Nb 1.88 0.00 -2.64", "Nb -1.88 -2.30 -1.33", "Nb -1.88 2.30 -1.33", "Nb 1.88 -2.30 1.34", "Nb 1.88 2.30 1.33"]}}, "run_times": ["PBEsol relaxation of the host alone in the dipole's cell, with a search for lower electronic states, in our DFT code (414 atoms): 116 s on one H200.", "a search of a defect's sites and shapes, with the learned potential PET-MAD, 2 runs (216 to 414 atoms): 56 to 164 s each on 16 vCPUs (AMD EPYC, Intel Xeon).", "PBEsol relaxation of the defect in the dipole's cell, with a search for lower electronic states, in our DFT code, 6 runs (414 atoms): 82 to 92 s each on one H100.", "PBEsol single point of the host alone in the dipole's cell, on a finer mesh, in our DFT code (414 atoms): 38 s on one H200.", "PBEsol single point of the defect in the dipole's cell, on a finer mesh, in our DFT code, 3 runs (414 atoms): 36 s each on one H100.", "r²SCAN single point of the defect in the dipole's cell, with a search for lower electronic states, in our DFT code (414 atoms): 128 s on one H100.", "r²SCAN single point of the host alone in the dipole's cell, with a search for lower electronic states, in our DFT code (414 atoms): 129 s on one H200.", "RPBE single point of the defect in the dipole's cell, with a search for lower electronic states, in our DFT code (414 atoms): 72 s on one H100.", "RPBE single point of the host alone in the dipole's cell, with a search for lower electronic states, in our DFT code (414 atoms): 71 s on one H200.", "PBEsol relaxation of the host alone in the perfect supercell, with a search for lower electronic states, in our DFT code (216 atoms): 700 s on 16 vCPUs (AMD EPYC).", "PBEsol relaxation of the defect in the perfect supercell, with a search for lower electronic states, in our DFT code (216 atoms): 28 s on one H100.", "PBEsol single point of the host alone in the perfect supercell, on a finer mesh, in our DFT code (216 atoms): 21 s on one H100.", "PBEsol single point of the defect in the perfect supercell, on a finer mesh, in our DFT code (216 atoms): 23 s on one H100.", "r²SCAN single point of the defect in the perfect supercell, with a search for lower electronic states, in our DFT code (216 atoms): 42 s on one H100.", "r²SCAN single point of the host alone in the perfect supercell, with a search for lower electronic states, in our DFT code (216 atoms): 1,502 s on 16 vCPUs (AMD EPYC).", "RPBE single point of the defect in the perfect supercell, with a search for lower electronic states, in our DFT code (216 atoms): 26 s on one H100.", "RPBE single point of the host alone in the perfect supercell, with a search for lower electronic states, in our DFT code (216 atoms): 779 s on 16 vCPUs (AMD EPYC)."]}